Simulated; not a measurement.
{"reaction": "Pt(CH3)2F4 + Al(CH3)3 → Pt(CH3)3F3 + Al(CH3)2F", "what": "Exchange of ligands in the gas: F on Pt changes places with CH3 on the Al of Al(CH3)3.", "about": "One reaction of two uncharged molecules in the gas. The first is a precursor for atomic layer or chemical vapour deposition, a fragment of one or the product of its earlier exchanges, and the other a co-reactant, etchant, by-product or radical that it may meet. Such reactions run where doses overlap, and are only analogues of those on a surface. The reaction was listed by rule, so the same pair may react faster in another way, and its molecules may never have been made. Each is taken as a monomer, though some, such as BH3 and many of Al's, dimerise. Formulas show which atoms are joined, and no multiple bonds.", "method": {"program": "PySCF 2.15.1, in Gaussian basis sets with density fitting. Elements beyond Kr have scalar-relativistic core potentials, and lighter ones no relativity.", "search": "The learned potential OrbMol-v2 searched each molecule's shapes, conformers and spins. It sought the path from random guesses with the bonds half made, and by drawing the free molecules together, and followed each saddle down on both sides. Isomers of one complex are taken to interconvert freely.", "structures": "The lowest few forms of each molecule and the lowest path's saddles were relaxed in ωB97X-D3(BJ), in def2-TZVP with def2-SVP on C and H. So were that path's intermediates, and the reactants' complex and the deepest one where the potential binds them by over 34 kJ/mol, in one whole spin. That functional also gave the harmonic vibrations (by finite differences), the dipoles, the Mayer bond orders and the Hirshfeld charges, whose free atoms are spherical, spin-restricted Hartree–Fock ones.", "energies": "Single points on those structures in def2-TZVPD, with no counterpoise correction. ωB97M-V is the main method, and each molecule has the spin that is lowest in it. Open shells are unrestricted, and so is a singlet saddle, pair's complex or molecule with a partly filled d shell, where ωB97X-D3(BJ) finds that lower. Those states were tested for stability only in that functional, from which the others start. The d⁰ molecules of Cr, Ru and Os were tested too, unless a doubt says otherwise, but are taken as open shells only where all four functionals prefer that by 8 kJ/mol or more, since exact exchange favours it. Other singlet molecules are restricted and untested. r²SCAN has no exact exchange, and usually puts barriers too low. Spin–orbit coupling is left out, but for the levels of free O, OH and halogen atoms, which are from separate first-order PBE0 runs in our DFT code.", "CCSD(T)": "On restricted Hartree–Fock orbitals with a frozen core, in def2-TZVPP, plus MP2's change on going to def2-QZVPP. It isn't extrapolated to a complete basis. Transition metals' outer s and p shells, and the d shells of Ga to Br and In to I, are correlated in these valence bases with no counterpoise correction, which overbinds their saddles and complexes (by up to 26 kJ/mol, or 39%, in a few tests in MP2).", "thermal_terms": "Ideal gases at 1 bar, of rigid rotors with unscaled harmonic vibrations, each in one conformer. The entropy of modes under about 100 cm⁻¹ is damped by Grimme's formula. All the methods share these terms.", "rates": "Transition-state theory from the free reactants over each saddle, with Eckart's tunnelling. That is in series with their meeting, as hard spheres 5 Å across, and with the products' parting, by detailed balance with such a meeting (or for a single product, with its falling apart at kT/h). They're forward rates, in the limit of high pressure, with any complex in a steady state. An error of 10 kJ/mol changes one eightfold at 300 °C. The shared entropies' error can be tenfold too, and isn't in the spread."}, "known_errors": ["Against measurements on small molecules, ωB97M-V missed three of our five marks. Its reaction enthalpies are off by 7 kJ/mol on average (8%) in 27 cases with no transition metal, which passed, and by 20 (24%) in 14 with one, which missed. Its 16 rates of abstraction are off threefold on average, which passed. Its 12 other rates are off twentyfold, and their changes between like cases by 106%, which missed. The worst are its only two of transition metals: Ti(NMe2)4 with NH3 is ten million times too slow, for no known reason, and Fe(CO)4 with H2, which changes spin, 20,000 times too fast. Its 20 activation energies are off by 7 kJ/mol (42%), which missed. In that order CCSD(T), which lacks that Ti case, is off by 6%, 16%, elevenfold, eightfold and 21%. Four more cases have no calculated rate. Nearly all the rates are of silanes and germanes, and none is of Mo, W, Ru, Rh or Ir, nor of an exchange between centres, a silylation, an addition to an oxo or a transfer of O.", "In 47 random cases with a rate, most of them small, a separate search from other random starts gave one over ten times higher in 1 (2%), by 300,000 times, and over ten times lower in 2.", "DFT refines only the potential's lowest saddle for a stage, unless that fails. "], "molecules": {"Pt(CH3)2F4": {"spin": "singlet", "reacting_bonds": ["Pt–F 1.96 Å, order 0.65"], "charges_e": ["Pt +0.77"], "dipole_D": 2.07, "symmetry_number": 2}, "Al(CH3)3": {"spin": "singlet", "reacting_bonds": ["Al–C 1.96 Å, order 1.05"], "dipole_D": 0.01, "symmetry_number": 6}, "Pt(CH3)3F3": {"spin": "singlet", "reacting_bonds": ["Pt–C 2.05 Å, order 0.88"], "charges_e": ["Pt +0.69"], "dipole_D": 5.46, "symmetry_number": 1}, "Al(CH3)2F": {"spin": "singlet", "reacting_bonds": ["Al–F 1.67 Å, order 1.06"], "charges_e": ["Al +0.65"], "dipole_D": 1.97, "symmetry_number": 2}}, "reaction_enthalpy_at_298_K_kJ_mol": {"ωB97M-V": -228.4, "PW6B95-D3(BJ)": -222.8, "PBE0-D3(BJ)": -222.9, "r²SCAN-D4": -207.0, "CCSD(T)": -239.9, "range": "32.9 kJ/mol, 15% of their mean size", "signs": "agree"}, "of_which_zero_point_kJ_mol": 10.2, "reaction_entropy_at_298_K_J_mol_K": 1.6, "ωB97M-V_reaction_free_energy_at_1_bar_kJ_mol": {"100 °C": -229.5, "200 °C": -230.4, "300 °C": -231.3, "400 °C": -232.3}, "paths": [{"whole_spin": "singlet", "tries": 192, "path": "The lowest found. A lower one may exist.", "stages": [{"saddle_between": "the reactants' complex and the products' complex, by descents on the potential, whose saddle is like this one", "imaginary_mode_cm-1": "247i", "enthalpy_over_the_free_reactants_at_298_K_kJ_mol": {"ωB97M-V": 36.5, "PW6B95-D3(BJ)": 22.6, "PBE0-D3(BJ)": 31.8, "r²SCAN-D4": 13.0, "range": "23.5 kJ/mol, 90% of their mean size", "signs": "agree"}, "of_which_zero_point_kJ_mol": 11.1, "entropy_at_298_K_J_mol_K": -206.3, "parting": ["Pt–F 2.10 Å, order 0.30", "Al–C 2.05 Å, order 0.72"], "forming": ["Pt–C 3.05 Å, order 0.31", "Al–F 1.82 Å, order 0.57"], "charge_on_the_first_reactants_atoms_e": 0.2, "structure_Å": "Pt 0.00 0.00 0.00; C 1.51 -1.51 0.16; H 2.16 -1.33 -0.70; H 1.96 -1.25 1.12; H 0.99 -2.47 0.16; C -0.60 -1.40 -1.44; H -0.86 -2.29 -0.86; H -1.47 -0.91 -1.89; H 0.23 -1.51 -2.13; F 0.28 0.48 2.03; F -0.13 0.94 -1.64; F 1.76 0.76 -0.13; F -1.89 0.03 0.20; Al -0.29 -0.91 3.05; C -1.75 -0.21 4.15; H -2.58 0.16 3.53; H -2.16 -0.97 4.84; H -1.41 0.64 4.78; C -1.06 -2.28 1.73; H -1.46 -2.76 2.65; H -0.45 -3.06 1.26; H -1.94 -2.04 1.12; C 1.32 -1.69 3.87; H 2.01 -2.19 3.18; H 1.90 -0.92 4.41; H 1.03 -2.45 4.62"}], "lowest_complexes_found": [{"what": "the products' complex", "enthalpy_over_the_free_reactants_at_298_K_kJ_mol": {"ωB97M-V": -398.4, "PW6B95-D3(BJ)": -387.1, "PBE0-D3(BJ)": -378.4, "r²SCAN-D4": -377.6, "range": "20.8 kJ/mol, 5% of their mean size", "signs": "agree"}, "entropy_at_298_K_J_mol_K": -204.5, "parting": ["Pt–F 2.19 Å, order 0.18", "Al–C 4.34 Å, order 0.00"], "forming": ["Pt–C 2.07 Å, order 0.87", "Al–F 1.80 Å, order 0.64"], "other_bonds_between_the_two": ["F–Al 1.80 Å, order 0.64"], "charge_on_the_first_reactants_atoms_e": -0.13}, {"what": "the reactants' complex", "enthalpy_over_the_free_reactants_at_298_K_kJ_mol": {"ωB97M-V": -80.0, "PW6B95-D3(BJ)": -79.2, "PBE0-D3(BJ)": -76.4, "r²SCAN-D4": -80.4, "range": "4.0 kJ/mol, 5% of their mean size", "signs": "agree"}, "entropy_at_298_K_J_mol_K": -187.4, "parting": ["Pt–F 1.97 Å, order 0.48", "Al–C 1.98 Å, order 1.00"], "forming": ["Pt–C 4.19 Å, order 0.00", "Al–F 1.95 Å, order 0.36"], "charge_on_the_first_reactants_atoms_e": 0.31}]}], "rates": {"°C": [100, 200, 300, 400], "log10_rate_constant_cm3_per_molecule_and_s": {"ωB97M-V": [-22.2, -20.9, -20.0, -19.3], "PW6B95-D3(BJ)": [-20.3, -19.4, -18.7, -18.2], "PBE0-D3(BJ)": [-21.6, -20.4, -19.6, -19.0], "r²SCAN-D4": [-18.9, -18.3, -17.9, -17.5], "range": [3.3, 2.6, 2.1, 1.8]}, "ωB97M-V_log10_chance_per_collision": [-12.7, -11.4, -10.6, -9.9], "ωB97M-V_limited_at_300_°C_by": "a saddle", "ωB97M-V_tunnelling_factor_at_the_highest_saddle": [1.0, 1.0, 1.0, 1.0]}, "doubts": ["Some of these results are doubtful; see the notes after them."], "notes_on_the_results": {"doubts": ["In ωB97X-D3(BJ) Pt(CH3)3F3 has a singlet form at least 221 kJ/mol lower, in which a new C–F bond has formed and a ligand has left the Pt, so it may not last.", "At 100 °C and 1 bar a complex's free energy in ωB97M-V is 93 kJ/mol under both the free reactants' and the products'. So once collisions have cooled it the pair can be held there, and the products may come far more slowly than this rate, which counts only free reactants."]}, "run_times": ["search over shapes, conformers and spins, with the learned potential OrbMol-v2, 4 runs (10 to 16 atoms): 19 to 115 s each on 4 vCPUs (AMD EPYC).", "ωB97X-D3(BJ) relaxations and vibrations, and single points in four functionals, in PySCF, 2 runs (13 to 16 atoms): 606 to 1,318 s each on 8 vCPUs (AMD EPYC).", "ωB97X-D3(BJ) relaxations and vibrations, and single points in four functionals, in PySCF, 2 runs (10 to 13 atoms): 127 to 320 s each on 4 vCPUs (AMD EPYC).", "search for a reaction's path, with the learned potential OrbMol-v2, 2 runs (26 atoms): 1,104 to 1,573 s each on 16 vCPUs (AMD EPYC).", "ωB97X-D3(BJ) saddle search and vibrations, and single points in four functionals, in PySCF (26 atoms): 2,320 s on 16 vCPUs (Intel Xeon).", "ωB97X-D3(BJ) relaxation of a complex, its vibrations, and single points in four functionals, in PySCF, 2 runs (26 atoms): 2,500 to 3,813 s each on 16 vCPUs (AMD EPYC, Intel Xeon).", "CCSD(T) in a triple-zeta basis, and MP2 in that and a quadruple-zeta one, in PySCF (13 atoms): 3,718 s on 16 vCPUs (AMD EPYC).", "CCSD(T) in a triple-zeta basis, and MP2 in that and a quadruple-zeta one, in PySCF, 2 runs (10 to 13 atoms): 176 to 398 s each on 8 vCPUs (AMD EPYC).", "CCSD(T) in a triple-zeta basis, and MP2 in that and a quadruple-zeta one, in PySCF (16 atoms): 6,594 s on 32 vCPUs (AMD EPYC)."]}